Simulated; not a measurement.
{"material": "amorphous As₃₃Si₁₉Te₄₈", "family": "chalcogenide glasses", "design": {"Ge": 0, "As": 33, "Sb": 0, "Si": 19, "Ga": 0, "chalcogens": {"Te": 100}}, "nominal_atomic_percent": {"As": 33, "Si": 19, "Te": 48.0}, "method": "One small cell of this glass, which a learned potential quenched from the melt. r²SCAN-D3 in the DFT code relaxed the atoms without spin, in a cell whose volume the potential had set, and HSE06 was run on the result. A gap lies between a cell's highest filled and lowest empty levels at Γ. The gap without tail states leaves about four orbitals per hundred atoms out of each band. The formation energy is from the elements' crystals, with no correction. The quench is many orders of magnitude faster than any real melt's, and the glass has no hydrogen or pores, so a deposited film may be denser or lighter. This composition may crystallise or unmix when it is really melted. In tests r²SCAN-D3 lowered the potential's resting cells by 20 to 75 meV/atom, so the potential's structures are approximate.", "check_against_measurements": "None of these values has been checked against measurements.", "atoms_in_the_cell": {"As": 26, "Si": 15, "Te": 38}, "shows_crystalline_order": false, "formation_energy_ev_per_atom": 0.067, "r2scan_gap_ev": 0.243, "r2scan_gap_without_tail_states_ev": 1.072, "hse06_gap_ev": 0.394, "hse06_gap_without_tail_states_ev": 1.414, "relaxation": {"converged": true, "steps": 17, "energy_change_ev": -2.36, "largest_force_left_ev_per_angstrom": 0.039}, "structure_from_the_learned_potential": {"cubic_cell_side_angstrom": 13.702, "positions_angstrom": {"As": [[11.76, 9.129, 5.309], [9.93, 6.027, 6.372], [0.4, 8.287, 10.519], [9.202, 11.731, 6.118], [6.719, 2.925, 1.406], [1.54, 10.939, 13.289], [4.851, 5.137, 13.334], [10.915, 5.22, 4.261], [10.389, 1.27, 1.771], [11.868, 9.054, 9.067], [6.761, 1.241, 11.01], [4.951, 2.686, 3.184], [0.745, 0.511, 1.821], [12.341, 11.341, 8.265], [6.641, 12.011, 8.613], [9.266, 8.955, 8.452], [5.84, 9.412, 6.005], [2.718, 3.906, 13.67], [10.64, 12.435, 9.737], [0.254, 13.111, 13.343], [4.518, 4.711, 10.93], [7.912, 4.562, 2.874], [5.365, 10.734, 11.456], [6.022, 13.025, 4.491], [12.072, 5.556, 7.531], [0.288, 12.211, 9.923]], "Si": [[13.057, 4.886, 11.151], [6.764, 5.132, 10.348], [12.629, 7.869, 7.153], [8.949, 11.325, 8.469], [13.021, 13.074, 3.384], [0.06, 10.407, 11.479], [9.525, 9.379, 6.114], [0.836, 2.477, 9.495], [4.604, 2.335, 11.036], [8.025, 1.11, 2.288], [6.816, 11.597, 6.213], [2.913, 11.994, 4.426], [2.034, 8.926, 8.947], [5.189, 8.398, 11.347], [11.759, 12.257, 0.035]], "Te": [[10.647, 1.016, 8.423], [10.433, 3.782, 0.81], [0.535, 11.736, 5.142], [7.051, 12.639, 1.472], [11.277, 11.502, 2.409], [4.175, 9.837, 3.988], [5.753, 4.895, 4.341], [7.782, 8.4, 4.578], [3.08, 13.072, 2.153], [13.104, 4.19, 1.447], [13.317, 4.945, 5.219], [0.44, 9.433, 1.313], [2.581, 11.36, 8.983], [13.635, 6.196, 13.267], [7.568, 10.775, 12.68], [10.102, 0.3, 12.965], [8.285, 3.361, 11.311], [13.165, 2.379, 11.597], [3.993, 13.578, 6.05], [8.802, 3.813, 7.135], [10.89, 5.81, 10.296], [10.019, 6.846, 0.192], [13.29, 1.39, 7.557], [3.091, 1.346, 9.259], [3.846, 7.574, 13.331], [6.622, 5.383, 7.847], [11.299, 7.6, 3.201], [4.24, 7.686, 9.097], [1.385, 8.124, 6.65], [7.814, 1.197, 4.823], [7.58, 6.721, 1.4], [7.129, 0.887, 8.419], [3.643, 1.508, 13.205], [11.367, 10.17, 12.375], [11.711, 1.19, 4.486], [1.141, 4.985, 9.321], [7.527, 7.365, 11.288], [2.666, 3.899, 2.57]]}}, "structure_relaxed_by_dft": {"cubic_cell_side_angstrom": 13.702, "positions_angstrom": {"As": [[11.837, 9.195, 4.99], [10.151, 6.173, 6.422], [0.076, 8.332, 10.172], [9.417, 11.791, 6.035], [6.733, 2.826, 1.263], [1.386, 10.646, 13.316], [4.471, 5.199, 13.128], [11.019, 5.23, 4.265], [10.201, 0.875, 1.622], [12.199, 9.351, 8.494], [6.72, 1.348, 10.975], [5.036, 2.862, 3.168], [0.711, 0.298, 1.62], [12.517, 11.794, 8.18], [6.851, 11.851, 8.742], [9.723, 8.985, 8.489], [5.964, 9.375, 5.955], [2.436, 3.842, 13.552], [10.774, 12.603, 9.721], [0.146, 12.819, 13.259], [4.428, 4.761, 10.708], [8.297, 4.264, 2.654], [4.925, 10.835, 12.295], [6.122, 12.926, 4.746], [12.343, 5.81, 7.476], [0.283, 12.276, 10.091]], "Si": [[12.959, 4.746, 11.819], [6.716, 5.178, 10.302], [12.915, 7.949, 6.677], [9.226, 11.391, 8.378], [12.965, 13.056, 3.286], [13.614, 10.294, 11.454], [9.723, 9.432, 6.076], [0.748, 2.537, 9.84], [4.585, 2.414, 10.971], [7.841, 0.898, 2.178], [7.076, 11.491, 6.361], [2.896, 11.942, 4.262], [1.987, 9.052, 8.876], [5.006, 8.587, 11.463], [11.576, 12.057, 13.608]], "Te": [[10.651, 1.223, 8.42], [10.342, 3.395, 0.663], [0.524, 11.873, 5.138], [6.739, 12.258, 1.862], [11.043, 11.607, 2.351], [4.345, 9.889, 3.843], [6.032, 5.16, 3.958], [7.984, 8.438, 4.507], [3.033, 12.84, 1.929], [12.85, 3.595, 2.087], [13.483, 5.092, 5.137], [0.576, 9.344, 1.614], [2.596, 11.462, 9.257], [0.007, 5.858, 0.273], [7.345, 11.1, 13.015], [9.789, 13.671, 12.803], [8.339, 3.418, 11.183], [12.911, 2.215, 11.836], [3.907, 13.475, 5.975], [8.962, 3.98, 7.12], [10.786, 5.919, 11.143], [10.239, 6.9, 0.093], [13.273, 1.755, 7.717], [2.999, 1.467, 9.229], [3.426, 7.618, 13.182], [6.54, 5.046, 7.757], [11.158, 7.562, 3.059], [4.276, 8.05, 9.104], [1.678, 8.299, 6.481], [7.767, 1.228, 4.711], [7.769, 6.346, 1.16], [6.992, 0.76, 8.426], [3.926, 1.6, 13.245], [11.202, 10.031, 12.168], [11.84, 1.471, 4.155], [1.097, 5.032, 10.089], [7.307, 7.535, 11.219], [2.74, 4.085, 2.432]]}}, "run_times": ["a learned potential's quench at 0.5 K/ps in LAMMPS, 4 melts to a run, 4 runs (400 atoms): 6,336 to 6,481 s each on 4 vCPUs (AMD EPYC).", "a learned potential's quench of 6 small cells in LAMMPS (79 atoms): 223 s on 4 vCPUs (AMD EPYC).", "r²SCAN-D3 relaxation, 6 runs (79 atoms): 116 to 510 s each on 16 vCPUs (Intel Xeon).", "r²SCAN-D3 single point, 6 runs (79 atoms): 22 to 53 s each on 16 vCPUs (Intel Xeon).", "HSE06 single point, 6 runs (79 atoms): 251 to 499 s each on 16 vCPUs (Intel Xeon)."]}